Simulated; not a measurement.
{"formula": "Zr4AgC3", "space_group": "P6_3/mmc", "property": "Bader charges", "method": {"name": "r²SCAN, with Bader's analysis of the density", "program": "our DFT code", "known_error": "In our tests on over 100 crystals, our DFT code's and VASP's mean charges of an element differed by 0.01 e in the median, and by about 0.3 e at most, in perchlorates, where our DFT code's match a calculation with all the electrons."}, "notes": ["Sites are numbered by element in the order of the structure's list, and are given only where an element's atoms differ by 0.05 e or more.", "A Bader charge is not an oxidation state: in a salt it's usually smaller, and in an alloy it also counts how the atoms share the space.", "Our own script averages the atoms' charges, and gives any maximum of the density on a bond between two like atoms of a non-metal or metalloid to those atoms.", "Electrons between the atoms, as in an electride, count as an atom's unless the density has a maximum there."], "caution": "The crystal's structure or ground state is in some doubt; see the notes after the results.", "structure": {"cell": {"a": 3.343, "c": 25.237}, "sites": [["Zr", "4e", 0, 0, 0.1565], ["Zr", "4f", "1/3", "2/3", 0.0519], ["Ag", "2c", "1/3", "2/3", 0.25], ["C", "2a", 0, 0, 0], ["C", "4f", "1/3", "2/3", 0.6104]], "relaxed_in": "r²SCAN", "starting_structure": "a guess, made by putting other elements into a structure that a learned potential had relaxed, and scaling its cell"}, "values": {"mean_charges_e": {"Zr": 1.82, "Ag": -1.03, "C": -2.08}, "charges_of_unlike_sites_e": {"Zr1": 1.7, "Zr2": 1.94}, "mean_basin_volumes_Å3": {"Zr": 12.9, "Ag": 26.3, "C": 14.7}}, "ground_state": {"method": "r²SCAN", "program": "our DFT code", "energy_above_hull_meV_per_atom": 42, "magnetic_order": "ferromagnetic", "kind_of_order_is_decided_in_this_method": false}, "notes_on_the_results": {"notes": ["The remaining notes are on the crystal's structure and ground state.", "The magnetic order is undecided, since a rougher run with opposed spins, which are slight within the atomic spheres, ended near or below parallel spins and wasn't followed up. DFT often gives a metal weak moments that the real one lacks, so this one's may not be real."]}, "run_times": {"this_property": ["Our DFT code, r²SCAN single point with Bader charges (16 atoms, 450 k-points, spin-polarised): 31 s on 16 vCPUs (AMD EPYC)."]}}